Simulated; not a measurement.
{"property": "binding of a point defect to a dislocation", "host": "Cu", "host_structure": "fcc", "dislocation": "1/2⟨110⟩ 60° dislocation", "burgers_vector": "1/2⟨110⟩, 2.52 Å long", "line": "⟨110⟩", "glide_plane": "{111}", "defect": "interstitial C", "series": ["Interstitials at the 1/2⟨110⟩ 60° dislocation in Cu, by defect", "Interstitial C at the dislocations of Cu, by dislocation", "Interstitial C at the 1/2⟨110⟩ 60° dislocation in fcc elements, by host"], "definition": "The defect's energy in the perfect crystal less that at its best place found at the core, each over the same cell without it, so that a positive value means attraction. The defect is defined by the atoms added and removed, and may take any shape.", "cell": "A periodic cell of 630 atoms, 7.6 Å long along the line, has two straight dislocations of opposite sign. Each lies 22 Å from the nearest other, and the cell was strained to cancel its mean normal stresses across the line, which leaves shear stresses of up to 0.9 GPa. Like dislocations repeat every 38 Å on a glide plane, which makes a split or spread core narrower than a lone one. One dislocation takes the defect.", "method": "Plane-wave PAW DFT in our DFT code, at 0 K, with no vibrations or spin–orbit coupling. Every run has a cutoff of 330 eV (the middle of its fade, and below the program's default for many elements), with our DFT code's larger frozen core for Cu, and Gaussian smearing of 0.25 eV. PBEsol relaxed the structures, at its own lattice. The values in r²SCAN and RPBE are single points on those, scaled to each one's own volume. Each supercell's energy follows our DFT code's search for lower electronic states, magnetic ones included. The reference is a perfect supercell of 243 atoms with the same length along the line. Forces are under 0.02 eV/Å, with the atoms over 10 Å across the line from the defect held, on a 1×1×2 k-mesh that is shifted by a quarter step. Half-shifted meshes of 2×3×8 and 3×3×8 in the two cells, run from the same moments with no new search, change PBEsol's binding by -0.09 eV, which is added to each method's value. They also decide between places within 0.08 eV.", "search": "At the core the learned potential PET-MAD made 72 relaxations, from unlike hollows and other places and from random leaps. DFT relaxed 4 structures: the lowest of those. The perfect crystal was searched likewise, with 1 in DFT.", "known_errors": "This kind of calculation narrowly missed its check against measurements. r²SCAN gave 9 of 13 bindings within a factor of 1.5 (median error 18%), while H in Al, N in Fe, O in Ta and Ag in Al were 36 to 70% too weak. Differences between like cases had 13 of 16 signs right, but a median error of 53%, where 50% was allowed. That covers only the hosts Al, Fe, Ni, Cu, Ag, Ta and W. In a test with embedded-atom potentials, this cell bound a vacancy 15% more strongly in Al and 26% more strongly in Cu than a cell over twice as wide. In 5 DFT repeats, a line at least half as long again changed the binding by 0.015 eV (3%) on average. In 11 random cases, a search twice as wide and from another seed changed none by over 0.03 eV (3%). On nine bindings in Al, Cu, Mo and W, eight of them in smaller cells, r²SCAN in VASP differed by 0.012 eV (2%) on average, and by at most 0.035 eV (9%). On 27 in Al, Nb and Ta it differed by 0.029 eV (4%) on average, and most for Fe, whose moments differed too: by 0.12 eV (14%) in Ta, and by 0.23 eV in Nb, where our DFT code found no binding. In 58 tests of r²SCAN, PBEsol and RPBE on small cells, these settings gave forces within 0.5% of those at 600 eV with the default cores.", "binding_energy_eV": {"PBEsol": 0.43, "r²SCAN": 0.43, "RPBE": 0.32}, "agreement": "All find attraction. They span 0.11 eV, or 28% of their mean size.", "by_place": {"about": "PBEsol's binding at each unlike place that it relaxed, on the relaxations' mesh, plus the finer meshes' change of the best place's binding. So the other rows can be 0.1 eV off.", "columns": ["x from the core's middle (Å)", "y", "the clean site's volume (% over the crystal's)", "nearest atoms", "binding (eV)"], "rows": [[-2.5, 2.2, 4.4, "6 Cu at 1.90–1.95 Å", 0.43], [4.8, 0.6, 1.6, "7 Cu at 1.90–2.29 Å", 0.42], [-7.0, 2.4, 3.2, "6 Cu at 1.89–1.96 Å", 0.31], [0.0, 0.4, 1.1, "6 Cu at 1.88–1.94 Å", 0.28]]}, "structures_in_PBEsol": {"about": "Of the main states. Atoms are given in Å from the guest, with z along the line, and at the core y normal to {111}. The crystal's nearest neighbours are 2.52 Å apart. An interstitial's clean site is the six nearest atoms of the clean cell. A Löwdin charge depends on its basis, and suits only a comparison of the two places.", "clean_core": {"atoms_unlike_the_crystal's_by_common_neighbour_analysis_in_2.52_ang_of_line": {"hcp": 6, "other": 5}}, "at_the_core": {"ang_from_the_core's_middle": 3.3, "side": "away from the extra half-plane (stretched)", "clean_site's_Voronoi_volume_percent_over_the_crystal's": 4.4, "nearest_atoms": "6 Cu at 1.90–1.95 Å", "host_atoms_that_moved_over_0.3_bonds": 0, "Lowdin_charge_e": -1.39, "moment_added_to_the_cell_muB": 0.0, "atoms": ["C 0.00 0.00 0.00", "Cu -0.92 -1.06 1.28", "Cu 0.82 1.12 -1.30", "Cu 0.79 1.10 1.36", "Cu -0.86 -1.04 -1.36", "Cu 1.68 -0.99 -0.06", "Cu -1.61 1.10 0.04", "Cu 1.60 -0.98 2.48", "Cu -0.05 3.12 0.12", "Cu -1.56 1.10 -2.51", "Cu -1.58 1.09 2.57", "Cu 1.61 -0.98 -2.60", "Cu -0.84 -3.15 -0.10", "Cu 3.09 1.10 0.08", "Cu -3.20 -0.90 -0.05", "Cu 1.21 -3.09 1.15", "Cu 1.21 -3.08 -1.38"]}, "in_the_perfect_crystal": {"nearest_atoms": "6 Cu at 1.89–1.90 Å", "host_atoms_that_moved_over_0.3_bonds": 0, "Lowdin_charge_e": -1.4, "moment_added_to_the_cell_muB": 0.0, "atoms": ["C 0.00 0.00 0.00", "Cu 0.77 1.10 1.33", "Cu -0.77 -1.10 -1.33", "Cu 0.78 1.10 -1.33", "Cu -0.78 -1.10 1.33", "Cu 1.55 -1.09 0.00", "Cu -1.55 1.09 0.00", "Cu -1.47 1.04 -2.54", "Cu 1.47 -1.04 2.54", "Cu 1.47 -1.04 -2.54", "Cu -1.47 1.04 2.54", "Cu 0.00 3.13 0.00", "Cu 0.00 -3.13 0.00", "Cu 2.95 1.04 0.00", "Cu -2.95 -1.04 0.00"]}}, "run_times": ["PBEsol relaxation of the host alone in the dipole's cell, with a search for lower electronic states, in our DFT code (630 atoms): 127 s on one H100.", "a search of a defect's sites and shapes, with the learned potential PET-MAD, 2 runs (243 to 630 atoms): 322 to 387 s each on 16 vCPUs (AMD EPYC, Intel Xeon).", "PBEsol relaxation of the defect in the dipole's cell, with a search for lower electronic states, in our DFT code (631 atoms): 120 s on one H100.", "PBEsol relaxation of the defect in the dipole's cell, with a search for lower electronic states, in our DFT code, 3 runs (631 atoms): 117 to 120 s each on one H200.", "PBEsol single point of the host alone in the dipole's cell, on a finer mesh, in our DFT code (630 atoms): 132 s on one H100.", "PBEsol single point of the defect in the dipole's cell, on a finer mesh, in our DFT code (631 atoms): 161 s on one H100.", "PBEsol single point of the defect in the dipole's cell, on a finer mesh, in our DFT code (631 atoms): 99 s on one H200.", "r²SCAN single point of the defect in the dipole's cell, with a search for lower electronic states, in our DFT code (631 atoms): 176 s on one H200.", "r²SCAN single point of the host alone in the dipole's cell, with a search for lower electronic states, in our DFT code (630 atoms): 168 s on one H200.", "RPBE single point of the defect in the dipole's cell, with a search for lower electronic states, in our DFT code (631 atoms): 112 s on one H200.", "RPBE single point of the host alone in the dipole's cell, with a search for lower electronic states, in our DFT code (630 atoms): 108 s on one H200.", "PBEsol relaxation of the host alone in the perfect supercell, with a search for lower electronic states, in our DFT code (243 atoms): 452 s on 16 vCPUs (AMD EPYC).", "PBEsol relaxation of the defect in the perfect supercell, with a search for lower electronic states, in our DFT code (244 atoms): 776 s on 16 vCPUs (AMD EPYC).", "PBEsol single point of the host alone in the perfect supercell, on a finer mesh, in our DFT code (243 atoms): 25 s on one H100.", "PBEsol single point of the defect in the perfect supercell, on a finer mesh, in our DFT code (244 atoms): 24 s on one H100.", "r²SCAN single point of the defect in the perfect supercell, with a search for lower electronic states, in our DFT code (244 atoms): 1,184 s on 16 vCPUs (AMD EPYC).", "r²SCAN single point of the host alone in the perfect supercell, with a search for lower electronic states, in our DFT code (243 atoms): 711 s on 16 vCPUs (AMD EPYC).", "RPBE single point of the defect in the perfect supercell, with a search for lower electronic states, in our DFT code (244 atoms): 758 s on 16 vCPUs (AMD EPYC).", "RPBE single point of the host alone in the perfect supercell, with a search for lower electronic states, in our DFT code (243 atoms): 420 s on 16 vCPUs (AMD EPYC)."]}